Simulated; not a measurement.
{"series": "Pairs of Y on a site of Hf with a defect on a site of Zr in polar Hf0.5Zr0.5O2 with its cations ordered, at the charge -2", "what_changes": "the partner", "about": "These values are gathered from the members' own records, and the series may have further members that aren't given here. A pair of members is compared in the methods that have both. The methods disagree on it if two put it in opposite orders, each by more than any stated margin, and it's otherwise too close to tell if one is within that margin. Signs are counted likewise. A percentage is null where the mean size is within the margin. Agreement between methods doesn't show that they're right.", "quantities": [{"quantity": "the relaxation volume with the Fermi level tied to the valence band's edge, in Å³", "methods_and_checks": ["Plane-wave PAW DFT, from supercells' stresses, with each method on its own lattice. Against measurements, and as a share of their mean size, HSE06 missed the volumes of 12 dopants in Si, Ge, GaAs and diamond by 20% on average, the pressure shifts of 16 levels in Si, Ge, GaAs and InP by 19%, and the traceless dipoles of 6 defects in Si and diamond by 26%, with every clear sign right. Most of those levels' shifts are largely the band's own. No other host was checked, and so no oxide or nitride."], "members": [{"member": "Al on a site of Zr", "HSE06": 5.2, "DD-r²SCAN": 4.5, "r²SCAN": 5.3}, {"member": "La on a site of Zr", "note": "In the search this pair lay above its separated parts at every Fermi level, so it isn't bound, and would last only while they can't move.", "HSE06": 21.7, "DD-r²SCAN": 21.9, "r²SCAN": 22.0}, {"member": "Y on a site of Zr", "note": "In the search this pair lay above its separated parts at every Fermi level, so it isn't bound, and would last only while they can't move.", "HSE06": 14.5, "DD-r²SCAN": 14.7, "r²SCAN": 14.7}], "agreement": {"margin": 0.7, "all methods": {"on_each_member's_sign": {"agree": 3, "disagree": 0}, "on_each_pair's_order": {"agree": 3, "disagree": 0}}, "DD-r²SCAN against HSE06": {"on_each_member's_sign": {"agree": 3, "disagree": 0}, "on_each_pair's_order": {"agree": 3, "disagree": 0}, "mean_difference": -0.1, "mean_absolute_difference_as_percent_of_the_mean_size": 2.7, "mean_absolute_difference_in_changes_between_members_as_percent_of_their_mean_size": 5.5}, "r²SCAN against HSE06": {"on_each_member's_sign": {"agree": 3, "disagree": 0}, "on_each_pair's_order": {"agree": 3, "disagree": 0}, "mean_difference": 0.2, "mean_absolute_difference_as_percent_of_the_mean_size": 1.4, "mean_absolute_difference_in_changes_between_members_as_percent_of_their_mean_size": 1.2}}}]}